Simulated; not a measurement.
{"series": "Diffusion of Mg along the Σ19 (331)[1-10] symmetric tilt boundary of metals", "what_changes": "the host", "about": "These values are gathered from the members' own records, and the series may have further members that aren't given here. A pair of members is compared in the methods that have both. The methods disagree on it if two put it in opposite orders, each by more than any stated margin, and it's otherwise too close to tell if one is within that margin. Signs are counted likewise. A percentage is null where the mean size is within the margin. Agreement between methods doesn't show that they're right.", "quantities": [{"quantity": "activation energy in the easiest direction, in eV", "methods_and_checks": ["r²SCAN forms and saddles in the DFT code, from a learned potential's search, with the other methods as single points on those structures, scaled to their own lattices. They're at 0 K, with one defect in a small periodic cell. Each activation energy counts from the lowest state in its own cell, so a boundary that binds the mover can have a higher one than the crystal and still carry more. H, B, C, N and O were made to travel only as interstitials. This sort missed its lab check, of activation energies in metals. Differences between guests in one metal were off by 0.41 eV, or 148% of their measured size. Differences between metals' self-diffusion were off by 0.50 eV, or 54% of their measured size. Most guests' measurements are of the triple product, which includes segregation, and were compared with the route's top over the guest in the perfect crystal. The median of three of our higher-energy boundaries stood for a polycrystal. Each was taken in its easiest direction, though a real polycrystal needs the harder ones too."], "members": [{"member": "Al (fcc)", "note": "For Mg as an interstitial, or on a site beside an interstitial Al atom, at the boundary: at its highest point in either direction the two sides have sheared by 0.4 Å, which one defect couldn't do to a wide boundary, so that barrier may depend on the cell's width.", "r²SCAN": 1.08, "PBEsol": 0.99, "RPBE": 0.93}, {"member": "Cu (fcc)", "note": "For Mg as an interstitial, or on a site beside an interstitial Cu atom, at the boundary: in this narrow cell it can travel through its periodic image, by a closed row of displaced atoms or by leaving a part of itself behind, which is no lone defect's route. Such forms, and the hops whose proposed paths do so, were set aside. ", "r²SCAN": 1.01, "PBEsol": 1.05, "RPBE": 0.84}], "agreement": {"margin": 0.05, "all methods": {"on_each_member's_sign": {"agree": 2, "disagree": 0}, "on_each_pair's_order": {"agree": 0, "disagree": 1}}, "PBEsol against r²SCAN": {"on_each_member's_sign": {"agree": 2, "disagree": 0}, "on_each_pair's_order": {"agree": 0, "disagree": 1}, "mean_difference": -0.025, "mean_absolute_difference_as_percent_of_the_mean_size": 6.2, "mean_absolute_difference_in_changes_between_members_as_percent_of_their_mean_size": 185.7}, "RPBE against r²SCAN": {"on_each_member's_sign": {"agree": 2, "disagree": 0}, "on_each_pair's_order": {"agree": 1, "disagree": 0}, "mean_difference": -0.16, "mean_absolute_difference_as_percent_of_the_mean_size": 15.3, "mean_absolute_difference_in_changes_between_members_as_percent_of_their_mean_size": 28.6}}}, {"quantity": "segregation energy of the lowest state, in eV (negative where it's bound)", "methods_and_checks": ["r²SCAN forms and saddles in the DFT code, from a learned potential's search, with the other methods as single points on those structures, scaled to their own lattices. They're at 0 K, with one defect in a small periodic cell. Each activation energy counts from the lowest state in its own cell, so a boundary that binds the mover can have a higher one than the crystal and still carry more. H, B, C, N and O were made to travel only as interstitials. This sort missed its lab check, of activation energies in metals. Differences between guests in one metal were off by 0.41 eV, or 148% of their measured size. Differences between metals' self-diffusion were off by 0.50 eV, or 54% of their measured size. Most guests' measurements are of the triple product, which includes segregation, and were compared with the route's top over the guest in the perfect crystal. The median of three of our higher-energy boundaries stood for a polycrystal. Each was taken in its easiest direction, though a real polycrystal needs the harder ones too."], "members": [{"member": "Al (fcc)", "note": "For Mg as an interstitial, or on a site beside an interstitial Al atom, at the boundary: at its highest point in either direction the two sides have sheared by 0.4 Å, which one defect couldn't do to a wide boundary, so that barrier may depend on the cell's width.", "r²SCAN": -0.27, "PBEsol": -0.21, "RPBE": -0.23}, {"member": "Cu (fcc)", "note": "For Mg as an interstitial, or on a site beside an interstitial Cu atom, at the boundary: in this narrow cell it can travel through its periodic image, by a closed row of displaced atoms or by leaving a part of itself behind, which is no lone defect's route. Such forms, and the hops whose proposed paths do so, were set aside. ", "r²SCAN": -0.35, "PBEsol": -0.37, "RPBE": -0.3}], "agreement": {"margin": 0.05, "all methods": {"on_each_member's_sign": {"agree": 2, "disagree": 0}, "on_each_pair's_order": {"agree": 1, "disagree": 0}}, "PBEsol against r²SCAN": {"on_each_member's_sign": {"agree": 2, "disagree": 0}, "on_each_pair's_order": {"agree": 1, "disagree": 0}, "mean_difference": 0.02, "mean_absolute_difference_as_percent_of_the_mean_size": 12.9, "mean_absolute_difference_in_changes_between_members_as_percent_of_their_mean_size": 100.0}, "RPBE against r²SCAN": {"on_each_member's_sign": {"agree": 2, "disagree": 0}, "on_each_pair's_order": {"agree": 1, "disagree": 0}, "mean_difference": 0.045, "mean_absolute_difference_as_percent_of_the_mean_size": 14.5, "mean_absolute_difference_in_changes_between_members_as_percent_of_their_mean_size": 12.5}}}, {"quantity": "activation energy in the easiest direction less the perfect crystal's, in eV", "methods_and_checks": ["r²SCAN forms and saddles in the DFT code, from a learned potential's search, with the other methods as single points on those structures, scaled to their own lattices. They're at 0 K, with one defect in a small periodic cell. Each activation energy counts from the lowest state in its own cell, so a boundary that binds the mover can have a higher one than the crystal and still carry more. H, B, C, N and O were made to travel only as interstitials. This sort missed its lab check, of activation energies in metals. Differences between guests in one metal were off by 0.41 eV, or 148% of their measured size. Differences between metals' self-diffusion were off by 0.50 eV, or 54% of their measured size. Most guests' measurements are of the triple product, which includes segregation, and were compared with the route's top over the guest in the perfect crystal. The median of three of our higher-energy boundaries stood for a polycrystal. Each was taken in its easiest direction, though a real polycrystal needs the harder ones too."], "members": [{"member": "Al (fcc)", "note": "For Mg as an interstitial, or on a site beside an interstitial Al atom, at the boundary: at its highest point in either direction the two sides have sheared by 0.4 Å, which one defect couldn't do to a wide boundary, so that barrier may depend on the cell's width.", "r²SCAN": -0.36, "PBEsol": -0.34, "RPBE": -0.25}, {"member": "Cu (fcc)", "note": "For Mg as an interstitial, or on a site beside an interstitial Cu atom, at the boundary: in this narrow cell it can travel through its periodic image, by a closed row of displaced atoms or by leaving a part of itself behind, which is no lone defect's route. Such forms, and the hops whose proposed paths do so, were set aside. ", "r²SCAN": -0.78, "PBEsol": -0.83, "RPBE": -0.7}], "agreement": {"margin": 0.05, "all methods": {"on_each_member's_sign": {"agree": 2, "disagree": 0}, "on_each_pair's_order": {"agree": 1, "disagree": 0}}, "PBEsol against r²SCAN": {"on_each_member's_sign": {"agree": 2, "disagree": 0}, "on_each_pair's_order": {"agree": 1, "disagree": 0}, "mean_difference": -0.015, "mean_absolute_difference_as_percent_of_the_mean_size": 6.1, "mean_absolute_difference_in_changes_between_members_as_percent_of_their_mean_size": 16.7}, "RPBE against r²SCAN": {"on_each_member's_sign": {"agree": 2, "disagree": 0}, "on_each_pair's_order": {"agree": 1, "disagree": 0}, "mean_difference": 0.095, "mean_absolute_difference_as_percent_of_the_mean_size": 16.7, "mean_absolute_difference_in_changes_between_members_as_percent_of_their_mean_size": 7.1}}}, {"quantity": "activation energy of that mover's dilute flux in the easiest direction less the perfect crystal's, in eV (with the segregation energy counted)", "methods_and_checks": ["r²SCAN forms and saddles in the DFT code, from a learned potential's search, with the other methods as single points on those structures, scaled to their own lattices. They're at 0 K, with one defect in a small periodic cell. Each activation energy counts from the lowest state in its own cell, so a boundary that binds the mover can have a higher one than the crystal and still carry more. H, B, C, N and O were made to travel only as interstitials. This sort missed its lab check, of activation energies in metals. Differences between guests in one metal were off by 0.41 eV, or 148% of their measured size. Differences between metals' self-diffusion were off by 0.50 eV, or 54% of their measured size. Most guests' measurements are of the triple product, which includes segregation, and were compared with the route's top over the guest in the perfect crystal. The median of three of our higher-energy boundaries stood for a polycrystal. Each was taken in its easiest direction, though a real polycrystal needs the harder ones too."], "members": [{"member": "Al (fcc)", "note": "For Mg as an interstitial, or on a site beside an interstitial Al atom, at the boundary: at its highest point in either direction the two sides have sheared by 0.4 Å, which one defect couldn't do to a wide boundary, so that barrier may depend on the cell's width.", "r²SCAN": -0.63, "PBEsol": -0.56, "RPBE": -0.48}, {"member": "Cu (fcc)", "note": "For Mg as an interstitial, or on a site beside an interstitial Cu atom, at the boundary: in this narrow cell it can travel through its periodic image, by a closed row of displaced atoms or by leaving a part of itself behind, which is no lone defect's route. Such forms, and the hops whose proposed paths do so, were set aside. ", "r²SCAN": -1.13, "PBEsol": -1.2, "RPBE": -1.0}], "agreement": {"margin": 0.05, "all methods": {"on_each_member's_sign": {"agree": 2, "disagree": 0}, "on_each_pair's_order": {"agree": 1, "disagree": 0}}, "PBEsol against r²SCAN": {"on_each_member's_sign": {"agree": 2, "disagree": 0}, "on_each_pair's_order": {"agree": 1, "disagree": 0}, "mean_difference": 0.0, "mean_absolute_difference_as_percent_of_the_mean_size": 8.0, "mean_absolute_difference_in_changes_between_members_as_percent_of_their_mean_size": 28.0}, "RPBE against r²SCAN": {"on_each_member's_sign": {"agree": 2, "disagree": 0}, "on_each_pair's_order": {"agree": 1, "disagree": 0}, "mean_difference": 0.14, "mean_absolute_difference_as_percent_of_the_mean_size": 15.9, "mean_absolute_difference_in_changes_between_members_as_percent_of_their_mean_size": 4.0}}}]}